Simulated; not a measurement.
{"material": "Cmce CoGe₂(110) on P6₃/mmc Zr₂N₂S(0001)", "family": "metals on semiconductors and insulators", "design": {"substrate": "Zr2N2S", "film": "CoGe2", "fit": 1}, "method": "One abrupt interface between two stoichiometric slabs in vacuum, at 0 K, with the film strained to the substrate. Indices are on the axes of each space group's standard setting. Each crystal was relaxed beforehand in r²SCAN+rVV10 in VASP. The learned potential PET-MAD ranked its faces and endings, and with D3 chose the arrangement, and but for magnetic metals and some other magnets set the film's thinning and inner displacements and each slab's far face, which DFT holds as they are. r²SCAN+rVV10 in our DFT code (PAW, 480 eV, dipole correction) relaxed up to 6 Å on each side of the interface, and the same atoms of each slab alone, for up to three pairs of endings. The values are those of the pair with the highest work of separation less the cost of its two cuts, which is the potential's less what the bare slabs gain in DFT. Band edges are those of the unstrained bulk crystals in HSE06, plus any spin–orbit shift from r²SCAN in VASP, lined up by the atoms' potentials in each slab's middle, and followed to the interface along any field there.", "check_against_measurements": {"summary": "The barriers were compared with published measurements on 249 pairs, whatever face was measured and with a pair's two barriers related by its measured gap, and were 0.45 eV off for electrons and 0.53 for holes (root mean square), with the largest misses on wide gaps. Their differences between two substrates under one metal beat predicting none, though for electrons only narrowly without the gaps of over 5 eV, but those between two metals on one substrate didn't: they were 0.44 eV off against 0.38, though 70% of those measured at 0.2 eV or more had the right sign. The works were compared with those of 62 pairs, mostly from liquid drops on ceramics or glass and then raised by 28% (the median by which the solid metals' calculated surface energies exceed their liquids' measured surface tensions), and were 0.76 J/m² too high on average, most of all on nitrides, SiC and diamond, and their differences were worse than predicting none (1.04 against 0.54 J/m²). The dipole is unchecked. Where two metals' barriers were calculated to differ by 0.65 eV or more, the measured difference was typically a third of that, so a ranking of metals is the calculation's, and may not hold in real contacts. The 25 electron barriers that were calculated at 0.6 eV or less, with 1.5 eV or more for holes, were 0.5 eV too low on average. About a fifth of the library was added after this comparison: most of its magnets, ordered alloys and semimetals, every crystal of over 24 atoms, and those with Pr, Nd or a noble gas. Eleven electron barriers with those metals, seven of them Cr's, were then 0.77 eV off, or 0.43 without Cr on BN, which was 2.2 eV too low. Three more were stopped unfinished.", "properties": {"electron barrier": {"bar": "missed, with an error in a change of substrate of 0.63 eV, against a bar of 0.40 and 1.31 for predicting no change", "least_change_taken_as_resolved": "0.65 eV"}, "hole barrier": {"bar": "missed, with an error in a change of substrate of 0.80 eV, against a bar of 0.40 and 1.71 for predicting no change", "least_change_taken_as_resolved": "0.8 eV"}}, "failed": {"a barrier's change between two metals on one substrate": "an error of 0.44 eV, against a bar of 0.40 and 0.38 for predicting no change", "work of separation": "an error in a change of 1.04 J/m², against a bar of 0.45 and 0.54 for predicting no change"}}, "known_limit": "Against measurements of liquid metals on crystals with a gap, this method's works of separation did worse than predicting no change. They are those of ideal, clean faces, and can be many times the measured ones, above all on diamond, SiC and nitrides.", "warnings": ["Nothing tests how far the two crystals would react in time, or whether this interface could be grown. Other faces, endings or oxygen contents can give very different values."], "caution": "Some of these results are doubtful; see the notes after them.", "substrate": {"formula": "Zr2N2S", "space_group": "P6_3/mmc", "lattice_lengths_A": [3.612, 3.612, 12.842], "face": "(0001)", "cells_in_the_ending": 1, "outer_planes_before_relaxing": "N, Zr at 0.4 Å, S at 2.3 Å", "on_the_relaxed_bare_face": "each element's outermost atom lies at a depth of 0.0 Å for N, 0.5 Å for Zr and 2.4 Å for S", "hse06_gap_eV": 1.43, "r2scan_rvv10_gap_without_spin_orbit_coupling_eV": 0.88, "spin_orbit_coupling_included": true, "bare_ionisation_energy_eV": 5.73, "bare_electron_affinity_eV": 4.3}, "film": {"formula": "CoGe2", "space_group": "Cmce", "lattice_lengths_A": [10.748, 5.582, 5.584], "face": "(110)", "cells_in_the_ending": 1, "outer_planes_before_relaxing": "CoGe, Ge₂ at 0.8 Å, CoGe at 1.5 Å, CoGe at 2.6 Å", "on_the_relaxed_bare_face": "each element's outermost atom lies at a depth of 0.0 Å for Ge and 0.5 Å for Co", "note": "The lattice lengths are the unstrained crystal's, and the bare levels the strained film's.", "bare_work_function_eV": 4.71}, "fit": "2 cells of CoGe₂(110) on 6 of Zr₂N₂S(0001), with [1-10] along [1-100], in 67.8 Å² and 180 atoms; the film is strained by +3.3% and −3.0% in the plane and +0.1% along its normal", "values": {"electron_barrier_eV": 0.06, "hole_barrier_eV": 1.38, "work_of_separation_J_per_m2": 1.35, "shortest_distance_across_A": 1.95, "interface_dipole_eV": 0.35}, "standard_errors": {"work_of_separation_J_per_m2": 0.04, "electron_barrier_eV": 0.2, "hole_barrier_eV": 0.2, "interface_dipole_eV": 0.2, "shortest_distance_across_A": 0.03}, "definitions": {"electron_barrier_eV": "The substrate's conduction edge less the Fermi level.", "hole_barrier_eV": "The Fermi level less the substrate's valence edge.", "work_of_separation_J_per_m2": "The energy to part the interface into two relaxed slabs, with the film still strained.", "shortest_distance_across_A": "The shortest distance between an atom of the substrate and one of the film.", "interface_dipole_eV": "How far joining raises the film's levels against the substrate's, from where a common vacuum level puts them.", "standard_errors": "Rough allowances for tied endings, a field in a slab, charge in r²SCAN's bands or a semimetal's gap on the k-mesh. They aren't statistical, and leave out the method's own error."}, "search": ["the learned potential PET-MAD, with D3's dispersion, relaxed 48 placings of 3 pairs of endings, and has a work of separation of 1.46 J/m² for this one", "Zr₂N₂S ends, before relaxing and in one cell of its face, in N, Zr at 0.4 Å, S at 2.3 Å", "CoGe₂ ends, before relaxing and in one cell of its face, in CoGe, Ge₂ at 0.8 Å, CoGe at 1.5 Å, CoGe at 2.6 Å"], "other_endings": ["in the same DFT with CoGe₂ ending in Co, Ge₂ at 0.6 Å, CoGe at 1.3 Å, CoGe at 2.4 Å, which ranks 0.04 J/m² behind: electron barrier 0.00 eV, hole barrier 1.43 eV, dipole +0.42 eV and work of separation 1.42 J/m², with a bare work function of 4.73 eV for CoGe₂ and Co–N nearest across (its joined cell's furthest atom, of Co, moved 1.26 Å; less sure, for charge in r²SCAN's own bands, a rearranged joined cell and a rearranged bare slab)", "in the same DFT with CoGe₂ ending in Ge, CoGe at 1.0 Å, Ge₂ at 1.7 Å, CoGe at 2.4 Å, which ranks 0.64 J/m² behind: electron barrier 0.02 eV, hole barrier 1.42 eV, dipole +0.33 eV and work of separation 0.83 J/m², with a bare work function of 4.64 eV for CoGe₂ and Ge–N nearest across (its joined cell's furthest atom, of Co, moved 0.73 Å; less sure, for charge in r²SCAN's own bands)", "another pair of endings ties with the first, in this ranking or in the potential's alone, so its values could have come first"], "bonding": "shortest distance across 1.95 Å (Co–N, the film's atom first); contacts within 1.17 times their covalent radii and 0.7 Å of both atoms' shortest: Co–N 3.0 per nm² at 1.95–1.99 Å, Ge–N 3.0 per nm² at 1.97–1.98 Å, Ge–Zr 5.9 per nm² at 2.99–3.32 Å", "structure": {"cell_A": [[0.0, 6.256, 0.0], [-10.835, 0.0, 0.0], [0.0, 0.0, 50.4]], "symbols": "N Zr S Zr N N Zr S Zr N N Zr S Zr N N Zr S Zr N N Zr S Zr N N Zr S Zr N N Zr S Zr N N Zr S Zr N N Zr S Zr N N Zr S Zr N N Zr S Zr N N Zr S Zr N N Zr S Zr N N Zr S Zr N N Zr S Zr N N Zr S Zr N N Zr S Zr N N Zr S Zr N N Zr S Zr N N Zr S Zr N N Zr S Zr N N Zr S Zr N N Zr S Zr N N Zr S Zr N Ge Co Ge Ge Co Ge Ge Co Ge Ge Co Ge Ge Co Ge Ge Co Ge Ge Co Ge Ge Co Ge Ge Co Ge Ge Co Ge Ge Co Ge Ge Co Ge Ge Co Ge Ge Co Ge Ge Co Ge Ge Co Ge Ge Co Ge Ge Co Ge Ge Co Ge Ge Co Ge", "substrate_atoms": 120, "positions_from_the_learned_potential_A": [[-5.42, 1.05, 6.55], [-7.22, 2.09, 7.09], [-7.22, 0.0, 8.96], [-7.23, 2.09, 10.86], [-5.42, 1.04, 11.29], [-7.22, 2.09, 13.03], [-5.42, 1.04, 13.48], [-7.22, -0.0, 15.37], [-5.42, 1.04, 17.27], [-7.22, 2.09, 17.71], [-5.42, 1.04, 19.45], [-7.22, 2.09, 19.9], [-7.22, -0.0, 21.79], [-7.22, 2.09, 23.69], [-5.42, 1.04, 24.13], [-7.21, 2.09, 25.87], [-5.42, 1.04, 26.32], [-7.18, 0.04, 28.23], [-5.45, 1.07, 30.25], [-7.3, 2.11, 30.63], [-7.22, 4.18, 6.55], [-9.03, 5.22, 7.09], [-9.03, 3.13, 8.96], [-9.03, 5.21, 10.86], [-7.22, 4.17, 11.29], [-9.03, 5.21, 13.03], [-7.22, 4.17, 13.48], [-9.03, 3.13, 15.37], [-7.22, 4.17, 17.27], [-9.03, 5.21, 17.71], [-7.22, 4.17, 19.45], [-9.03, 5.21, 19.9], [-9.03, 3.13, 21.79], [-9.03, 5.21, 23.69], [-7.22, 4.17, 24.13], [-9.02, 5.21, 25.86], [-7.21, 4.17, 26.28], [-9.01, 3.09, 28.12], [-7.32, 4.16, 29.93], [-9.06, 5.19, 30.42], [-1.8, 1.05, 6.55], [-3.61, 2.09, 7.09], [-3.61, 0.0, 8.96], [-3.61, 2.09, 10.86], [-1.81, 1.04, 11.29], [-3.61, 2.09, 13.03], [-1.81, 1.04, 13.48], [-3.61, -0.0, 15.37], [-1.81, 1.04, 17.27], [-3.61, 2.09, 17.71], [-1.81, 1.04, 19.45], [-3.61, 2.09, 19.9], [-3.61, -0.0, 21.79], [-3.61, 2.09, 23.69], [-1.81, 1.04, 24.13], [-3.62, 2.08, 25.88], [-1.8, 1.05, 26.3], [-3.65, 0.02, 28.35], [-1.77, 1.13, 30.13], [-3.61, 2.14, 30.76], [-3.61, 4.18, 6.55], [-5.42, 5.22, 7.09], [-5.42, 3.13, 8.96], [-5.42, 5.21, 10.86], [-3.61, 4.17, 11.29], [-5.42, 5.21, 13.03], [-3.61, 4.17, 13.48], [-5.42, 3.13, 15.37], [-3.61, 4.17, 17.27], [-5.42, 5.21, 17.71], [-3.61, 4.17, 19.45], [-5.42, 5.21, 19.9], [-5.42, 3.13, 21.79], [-5.42, 5.21, 23.69], [-3.61, 4.17, 24.13], [-5.41, 5.21, 25.89], [-3.61, 4.16, 26.31], [-5.39, 3.1, 28.29], [-3.58, 4.16, 30.15], [-5.49, 5.14, 30.72], [-9.03, 1.05, 6.55], [-10.83, 2.09, 7.09], [-10.83, 0.0, 8.96], [-0.0, 2.09, 10.86], [-9.03, 1.04, 11.29], [0.0, 2.09, 13.03], [-9.03, 1.04, 13.48], [0.0, 0.0, 15.37], [-9.03, 1.04, 17.27], [0.0, 2.09, 17.71], [-9.03, 1.04, 19.45], [0.0, 2.09, 19.9], [0.0, 0.0, 21.79], [0.0, 2.09, 23.69], [-9.03, 1.04, 24.13], [-0.01, 2.1, 25.87], [-9.03, 1.04, 26.28], [-0.02, 0.01, 28.14], [-9.07, 1.02, 30.05], [-10.81, 2.11, 30.4], [-10.83, 4.18, 6.55], [-1.8, 5.22, 7.09], [-1.81, 3.13, 8.96], [-1.81, 5.21, 10.86], [0.0, 4.17, 11.29], [-1.81, 5.21, 13.03], [0.0, 4.17, 13.48], [-1.81, 3.13, 15.37], [0.0, 4.17, 17.27], [-1.81, 5.21, 17.71], [0.0, 4.17, 19.45], [-1.81, 5.21, 19.9], [-1.81, 3.13, 21.79], [-1.81, 5.21, 23.69], [0.0, 4.17, 24.13], [-1.83, 5.22, 25.88], [-0.0, 4.19, 26.27], [-1.87, 3.12, 28.21], [-10.75, 4.15, 29.87], [-1.7, 5.21, 30.53], [-4.2, 4.76, 43.85], [-2.63, 0.14, 43.35], [-1.25, 2.02, 43.01], [-4.07, 2.0, 43.09], [-2.63, 3.87, 42.37], [-0.78, 5.35, 42.42], [-3.55, 5.9, 41.32], [-10.81, 1.17, 41.05], [-1.29, 3.14, 40.53], [-4.02, 3.13, 40.57], [-10.79, 5.09, 39.99], [-1.8, 0.43, 39.74], [-4.52, 0.92, 38.85], [-2.67, 2.49, 38.66], [-1.33, 4.48, 38.08], [-4.02, 4.47, 38.07], [-2.67, 0.18, 37.51], [-0.82, 1.77, 37.24], [-3.52, 2.24, 36.42], [-10.81, 3.88, 36.13], [-1.28, 5.84, 35.61], [-4.07, 5.81, 35.7], [-10.76, 1.61, 34.93], [-1.84, 3.02, 34.77], [-4.53, 3.58, 33.91], [-2.72, 5.1, 33.9], [-1.31, 0.86, 33.11], [-4.04, 0.72, 33.32], [-2.9, 2.66, 32.52], [-1.27, 4.44, 32.3], [-9.62, 4.76, 43.85], [-8.05, 0.14, 43.35], [-6.67, 2.02, 43.01], [-9.49, 2.0, 43.09], [-8.04, 3.87, 42.37], [-6.2, 5.35, 42.42], [-8.96, 5.9, 41.32], [-5.39, 1.17, 41.05], [-6.71, 3.14, 40.53], [-9.44, 3.13, 40.57], [-5.37, 5.09, 39.99], [-7.22, 0.43, 39.74], [-9.94, 0.92, 38.85], [-8.09, 2.49, 38.66], [-6.75, 4.48, 38.08], [-9.44, 4.47, 38.07], [-8.12, 0.19, 37.48], [-6.27, 1.78, 37.32], [-8.96, 2.26, 36.36], [-5.4, 3.85, 36.18], [-6.74, 5.8, 35.65], [-9.46, 5.83, 35.54], [-5.4, 1.55, 35.14], [-7.25, 3.07, 34.79], [-9.84, 3.53, 33.57], [-8.09, 5.12, 33.75], [-6.63, 0.8, 33.25], [-9.39, 0.83, 33.05], [-7.77, 2.72, 32.4], [-6.2, 4.56, 32.45]], "relaxed_positions_A": [[-5.42, 1.05, 6.55], [-7.22, 2.09, 7.09], [-7.22, 0.0, 8.96], [-7.23, 2.09, 10.86], [-5.42, 1.04, 11.29], [-7.22, 2.09, 13.03], [-5.42, 1.04, 13.48], [-7.22, 0.0, 15.37], [-5.42, 1.04, 17.27], [-7.22, 2.09, 17.71], [-5.42, 1.04, 19.45], [-7.22, 2.09, 19.9], [-7.22, 0.0, 21.79], [-7.22, 2.09, 23.69], [-5.42, 1.04, 24.13], [-7.21, 2.09, 25.87], [-5.42, 1.04, 26.33], [-7.19, 0.03, 28.22], [-5.43, 1.05, 30.3], [-7.28, 2.09, 30.64], [-7.22, 4.18, 6.55], [-9.03, 5.22, 7.09], [-9.03, 3.13, 8.96], [-9.03, 5.21, 10.86], [-7.22, 4.17, 11.29], [-9.03, 5.21, 13.03], [-7.22, 4.17, 13.48], [-9.03, 3.13, 15.37], [-7.22, 4.17, 17.27], [-9.03, 5.21, 17.71], [-7.22, 4.17, 19.45], [-9.03, 5.21, 19.9], [-9.03, 3.13, 21.79], [-9.03, 5.21, 23.69], [-7.22, 4.17, 24.13], [-9.02, 5.21, 25.86], [-7.21, 4.17, 26.3], [-9.0, 3.09, 28.13], [-7.32, 4.14, 29.95], [-9.06, 5.18, 30.43], [-1.8, 1.05, 6.55], [-3.61, 2.09, 7.09], [-3.61, 0.0, 8.96], [-3.61, 2.09, 10.86], [-1.81, 1.04, 11.29], [-3.61, 2.09, 13.03], [-1.81, 1.04, 13.48], [-3.61, 0.0, 15.37], [-1.81, 1.04, 17.27], [-3.61, 2.09, 17.71], [-1.81, 1.04, 19.45], [-3.61, 2.09, 19.9], [-3.61, 0.0, 21.79], [-3.61, 2.09, 23.69], [-1.81, 1.04, 24.13], [-3.62, 2.08, 25.88], [-1.81, 1.04, 26.32], [-3.65, 0.02, 28.32], [-1.75, 1.1, 30.14], [-3.6, 2.14, 30.75], [-3.61, 4.18, 6.55], [-5.42, 5.22, 7.09], [-5.42, 3.13, 8.96], [-5.42, 5.21, 10.86], [-3.61, 4.17, 11.29], [-5.42, 5.21, 13.03], [-3.61, 4.17, 13.48], [-5.42, 3.13, 15.37], [-3.61, 4.17, 17.27], [-5.42, 5.21, 17.71], [-3.61, 4.17, 19.45], [-5.42, 5.21, 19.9], [-5.42, 3.13, 21.79], [-5.42, 5.21, 23.69], [-3.61, 4.17, 24.13], [-5.41, 5.21, 25.88], [-3.62, 4.16, 26.33], [-5.39, 3.09, 28.28], [-3.58, 4.15, 30.17], [-5.49, 5.12, 30.72], [-9.03, 1.05, 6.55], [-10.83, 2.09, 7.09], [-10.83, 0.0, 8.96], [-0.0, 2.09, 10.86], [-9.03, 1.04, 11.29], [0.0, 2.09, 13.03], [-9.03, 1.04, 13.48], [0.0, 0.0, 15.37], [-9.03, 1.04, 17.27], [0.0, 2.09, 17.71], [-9.03, 1.04, 19.45], [0.0, 2.09, 19.9], [0.0, 0.0, 21.79], [0.0, 2.09, 23.69], [-9.03, 1.04, 24.13], [-0.01, 2.09, 25.86], [-9.03, 1.04, 26.31], [-0.01, 0.01, 28.14], [-9.07, 1.0, 30.11], [-10.82, 2.1, 30.41], [-10.83, 4.18, 6.55], [-1.8, 5.22, 7.09], [-1.81, 3.13, 8.96], [-1.81, 5.21, 10.86], [0.0, 4.17, 11.29], [-1.81, 5.21, 13.03], [0.0, 4.17, 13.48], [-1.81, 3.13, 15.37], [0.0, 4.17, 17.27], [-1.81, 5.21, 17.71], [0.0, 4.17, 19.45], [-1.81, 5.21, 19.9], [-1.81, 3.13, 21.79], [-1.81, 5.21, 23.69], [0.0, 4.17, 24.13], [-1.82, 5.21, 25.88], [-0.01, 4.18, 26.29], [-1.86, 3.11, 28.2], [-10.74, 4.13, 29.88], [-1.69, 5.22, 30.52], [-4.2, 4.8, 43.89], [-2.63, 0.18, 43.39], [-1.25, 2.06, 43.05], [-4.07, 2.04, 43.12], [-2.62, 3.91, 42.4], [-0.78, 5.4, 42.46], [-3.54, 5.94, 41.36], [-10.8, 1.21, 41.09], [-1.29, 3.18, 40.57], [-4.01, 3.17, 40.6], [-10.79, 5.13, 40.03], [-1.8, 0.47, 39.77], [-4.52, 0.96, 38.89], [-2.67, 2.54, 38.69], [-1.33, 4.52, 38.12], [-4.02, 4.52, 38.11], [-2.65, 0.23, 37.55], [-0.81, 1.8, 37.27], [-3.51, 2.28, 36.43], [-10.82, 3.89, 36.16], [-1.29, 5.87, 35.64], [-4.06, 5.84, 35.72], [-10.76, 1.64, 34.93], [-1.83, 3.05, 34.79], [-4.52, 3.58, 33.91], [-2.71, 5.11, 33.9], [-1.36, 0.86, 33.16], [-4.08, 0.73, 33.31], [-2.89, 2.67, 32.52], [-1.3, 4.44, 32.29], [-9.61, 4.8, 43.89], [-8.05, 0.18, 43.39], [-6.67, 2.06, 43.05], [-9.49, 2.04, 43.12], [-8.04, 3.91, 42.4], [-6.19, 5.4, 42.46], [-8.96, 5.94, 41.36], [-5.39, 1.21, 41.09], [-6.71, 3.18, 40.57], [-9.43, 3.17, 40.6], [-5.37, 5.13, 40.03], [-7.22, 0.47, 39.77], [-9.94, 0.96, 38.89], [-8.09, 2.54, 38.69], [-6.75, 4.52, 38.12], [-9.44, 4.52, 38.11], [-8.11, 0.23, 37.52], [-6.26, 1.8, 37.35], [-8.96, 2.27, 36.38], [-5.4, 3.87, 36.21], [-6.75, 5.82, 35.68], [-9.46, 5.85, 35.58], [-5.39, 1.58, 35.16], [-7.24, 3.09, 34.83], [-9.81, 3.51, 33.53], [-8.08, 5.12, 33.76], [-6.67, 0.82, 33.3], [-9.4, 0.81, 33.08], [-7.74, 2.73, 32.42], [-6.21, 4.57, 32.47]], "largest_force_eV_per_A": 0.029}, "notes_on_the_results": {"warnings": ["The Fermi level has reached r²SCAN's own conduction band, whose carriers hold it back, so the barriers are less sure. The edges are read just behind the relaxed atoms."]}, "run_times": ["structure search with the learned potential PET-MAD and D3 (180 atoms): 609 s on 16 vCPUs (AMD EPYC).", "r²SCAN+rVV10 potentials and edges of a bulk crystal in our DFT code (10 atoms): 8 s on 16 vCPUs (AMD EPYC).", "HSE06 band edges of a bulk crystal in our DFT code (10 atoms): 9 s on 16 vCPUs (AMD EPYC).", "r²SCAN+rVV10 relaxation of a slab in our DFT code, 7 runs (60 to 180 atoms): 184 to 1,263 s each on 16 vCPUs (AMD EPYC, Intel Xeon).", "r²SCAN+rVV10 single point of a slab in our DFT code, 3 runs (180 atoms): 313 to 530 s each on 60 vCPUs (AMD EPYC, Intel Xeon).", "r²SCAN+rVV10 single point of a slab in our DFT code, 4 runs (60 to 120 atoms): 97 to 181 s each on 16 vCPUs (Intel Xeon)."]}